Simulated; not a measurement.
{"material": "Pnma ZrGe(001) on Pnma YF₃(101)", "family": "metals on semiconductors and insulators", "design": {"substrate": "YF3", "film": "ZrGe", "fit": 1}, "method": "One abrupt interface between two stoichiometric slabs in vacuum, at 0 K, with the film strained to the substrate. Each crystal was relaxed beforehand in r²SCAN+rVV10 in VASP. The learned potential PET-MAD ranked its faces and endings, and with D3 chose the arrangement, and but for a ferromagnet set the film's thinning and inner displacements and each slab's far face, which DFT holds as they are. r²SCAN+rVV10 in our DFT code (PAW, 480 eV, dipole correction) relaxed up to 6 Å on each side of the interface, and the same atoms of each slab alone, for up to three pairs of endings. The values are those of the pair with the highest work of separation less what its two cuts cost in the potential. Band edges are those of the unstrained bulk crystals in HSE06, plus any spin–orbit shift from r²SCAN in VASP, lined up by the atoms' potentials in each slab's middle, and followed to the interface along any field there.", "check_against_measurements": {"summary": "The barriers were compared with published measurements on 249 pairs, whatever face was measured and with a pair's two barriers related by its measured gap, and were 0.45 eV off for electrons and 0.53 for holes (root mean square), with the largest misses on wide gaps. Their differences between two substrates under one metal beat predicting none, though for electrons only narrowly without the gaps of over 5 eV, but those between two metals on one substrate didn't: they were 0.44 eV off against 0.38, though 70% of those measured at 0.2 eV or more had the right sign. The works were compared with those of 62 pairs, mostly from liquid drops on ceramics or glass and then raised by 28% (the median by which the solid metals' calculated surface energies exceed their liquids' measured surface tensions), and were 0.76 J/m² too high on average, most of all on nitrides, SiC and diamond, and their differences were worse than predicting none (1.04 against 0.54 J/m²). The dipole is unchecked. Where two metals' barriers were calculated to differ by 0.65 eV or more, the measured difference was typically a third of that, so a ranking of metals is the calculation's, and may not hold in real contacts. The 25 electron barriers that were calculated at 0.6 eV or less, with 1.5 eV or more for holes, were 0.5 eV too low on average. About a fifth of the library was added after this comparison: most of its magnets, ordered alloys and semimetals, every crystal of over 24 atoms, and those with Pr, Nd or a noble gas. Eleven electron barriers with those metals, seven of them Cr's, were then 0.77 eV off, or 0.43 without Cr on BN, which was 2.2 eV too low. Three more were stopped unfinished.", "properties": {"electron barrier": {"bar": "missed, with an error in a change of substrate of 0.63 eV, against a bar of 0.40 and 1.31 for predicting no change", "least_change_taken_as_resolved": "0.65 eV"}, "hole barrier": {"bar": "missed, with an error in a change of substrate of 0.80 eV, against a bar of 0.40 and 1.71 for predicting no change", "least_change_taken_as_resolved": "0.8 eV"}}, "failed": {"a barrier's change between two metals on one substrate": "an error of 0.44 eV, against a bar of 0.40 and 0.38 for predicting no change", "work of separation": "an error in a change of 1.04 J/m², against a bar of 0.45 and 0.54 for predicting no change"}}, "known_limit": "An outer plane is only partly filled on YF₃(101) (which keeps F of a plane of F₂). Such a face's bare levels may be far from a real surface's, and so may the line-up where the crystals hardly bond. Against measurements of liquid metals on crystals with a gap, this method's works of separation did worse than predicting no change. They are those of ideal, clean faces, and can be many times the measured ones, above all on diamond, SiC and nitrides.", "warnings": ["Nothing tests whether the two crystals would react, or whether this interface could be grown. Other faces, endings or oxygen contents can give very different values."], "substrate": {"formula": "YF3", "space_group": "Pnma", "lattice_lengths_A": [6.37, 6.835, 4.34], "face": "(101)", "cells_in_the_ending": 1, "outer_planes_before_relaxing": "F, F at 0.6 Å, F₂ at 1.0 Å, Y at 1.3 Å", "hse06_gap_eV": 10.31, "spin_orbit_coupling_included": true, "bare_ionisation_energy_eV": 10.91, "bare_electron_affinity_eV": 0.59}, "film": {"formula": "ZrGe", "space_group": "Pnma", "lattice_lengths_A": [7.081, 3.903, 5.399], "face": "(001)", "cells_in_the_ending": 1, "outer_planes_before_relaxing": "ZrGe, ZrGe at 1.2 Å, ZrGe at 2.8 Å", "bare_work_function_eV": 3.89}, "fit": "2 cells of ZrGe(001) on 1 of YF₃(101), with [100] along [010], in 52.7 Å² and 136 atoms; the film is strained by −1.2% and −3.5% in the plane and +1.2% along its normal", "values": {"electron_barrier_eV": 2.8, "hole_barrier_eV": 7.51, "work_of_separation_J_per_m2": 0.79, "shortest_distance_across_A": 2.14, "interface_dipole_eV": 0.49}, "standard_errors": {}, "definitions": {"electron_barrier_eV": "The substrate's conduction edge less the Fermi level.", "hole_barrier_eV": "The Fermi level less the substrate's valence edge.", "work_of_separation_J_per_m2": "The energy to part the interface into two relaxed slabs, with the film still strained.", "shortest_distance_across_A": "The shortest distance between an atom of the substrate and one of the film.", "interface_dipole_eV": "How far joining raises the film's levels against the substrate's, from where a common vacuum level puts them."}, "search": ["the learned potential PET-MAD, with D3's dispersion, relaxed 32 placings, and has a work of separation of 0.99 J/m² for this one", "YF₃ ends, before relaxing and in one cell of its face, in F, F at 0.6 Å, F₂ at 1.0 Å, Y at 1.3 Å", "ZrGe ends, before relaxing and in one cell of its face, in ZrGe, ZrGe at 1.2 Å, ZrGe at 2.8 Å"], "other_endings": [], "bonding": "shortest distance across 2.14 Å (Zr–F, the film's atom first); contacts within 1.17 times their covalent radii and 0.7 Å of both atoms' shortest: Zr–F 3.8 per nm² at 2.14–2.31 Å, Ge–Y 1.9 per nm² at 3.55 Å", "structure": {"cell_A": [[6.835, 0.0, 0.0], [0.0, 7.708, 0.0], [0.0, 0.0, 50.4]], "symbols": "F F F F Y Y F F F F Y Y F F F F F F F F Y Y F F F F Y Y F F F F F F F F Y Y F F F F Y Y F F F F F F F F Y Y F F F F Y Y F F F F F F F F Y Y F F F F Y Y F F F F F F F F Y Y F F F F Y Y F F F F Zr Ge Ge Zr Zr Ge Ge Zr Zr Ge Ge Zr Zr Ge Ge Zr Zr Ge Ge Zr Zr Ge Ge Zr Zr Ge Ge Zr Zr Ge Ge Zr Zr Ge Ge Zr Zr Ge Ge Zr", "substrate_atoms": 96, "positions_from_the_learned_potential_A": [[1.71, 5.77, 7.21], [1.71, 2.04, 7.75], [3.79, 0.32, 7.97], [6.47, 0.32, 7.97], [1.71, 4.05, 8.54], [1.71, 7.63, 8.64], [3.89, 3.42, 8.76], [6.36, 3.42, 8.76], [3.09, 5.75, 9.32], [0.33, 5.75, 9.32], [5.13, 1.41, 9.31], [5.13, 4.99, 9.94], [2.98, 1.25, 10.16], [0.44, 1.25, 10.16], [5.13, 7.21, 10.55], [1.71, 3.67, 10.73], [5.13, 2.98, 11.1], [1.71, 7.03, 11.43], [3.86, 5.31, 11.77], [6.39, 5.31, 11.77], [1.71, 1.48, 12.03], [1.71, 5.08, 12.54], [3.86, 0.91, 12.58], [6.39, 0.91, 12.58], [2.99, 3.23, 12.94], [0.43, 3.23, 12.94], [5.13, 6.76, 13.02], [5.13, 2.6, 13.46], [2.99, 6.51, 13.79], [0.43, 6.51, 13.79], [5.13, 4.8, 14.18], [1.71, 1.16, 14.33], [5.13, 0.53, 14.79], [1.71, 4.6, 14.94], [3.85, 2.89, 15.34], [6.4, 2.89, 15.34], [1.71, 6.79, 15.66], [1.71, 2.63, 16.11], [3.85, 6.17, 16.18], [6.4, 6.17, 16.18], [2.99, 0.78, 16.53], [0.43, 0.78, 16.53], [5.13, 4.32, 16.6], [5.13, 0.16, 17.05], [2.99, 4.06, 17.37], [0.43, 4.06, 17.37], [5.13, 2.35, 17.77], [1.71, 6.43, 17.92], [5.13, 5.79, 18.38], [1.71, 2.16, 18.53], [3.85, 0.45, 18.93], [6.4, 0.45, 18.93], [1.71, 4.35, 19.25], [1.71, 0.19, 19.7], [3.85, 3.72, 19.77], [6.4, 3.72, 19.77], [2.99, 6.05, 20.12], [0.43, 6.05, 20.12], [5.13, 1.88, 20.19], [5.13, 5.42, 20.64], [2.99, 1.62, 20.96], [0.43, 1.62, 20.96], [5.13, 7.62, 21.36], [1.71, 3.98, 21.51], [5.13, 3.35, 21.97], [1.71, 7.42, 22.12], [3.85, 5.71, 22.51], [6.4, 5.71, 22.51], [1.71, 1.91, 22.84], [1.71, 5.46, 23.21], [3.84, 1.31, 23.4], [6.4, 1.31, 23.4], [2.97, 3.62, 23.74], [0.45, 3.62, 23.75], [5.13, 7.16, 23.73], [5.12, 3.04, 24.2], [3.0, 6.89, 24.56], [0.45, 6.91, 24.52], [5.12, 5.2, 25.02], [1.7, 1.53, 25.21], [5.11, 0.83, 25.59], [1.71, 5.04, 25.78], [3.89, 3.18, 26.11], [6.37, 3.18, 26.13], [1.7, 7.25, 26.34], [1.71, 3.12, 26.92], [3.75, 6.56, 27.08], [6.46, 6.57, 26.92], [2.95, 1.19, 27.53], [0.46, 1.15, 27.56], [5.15, 4.66, 27.4], [5.1, 0.58, 27.77], [3.11, 4.23, 28.17], [0.35, 4.28, 28.19], [5.25, 2.58, 28.79], [5.37, 6.37, 29.04], [1.77, 2.58, 43.11], [6.8, 4.51, 43.19], [3.57, 4.51, 42.53], [5.38, 2.58, 41.94], [0.94, 4.51, 40.54], [2.86, 2.58, 40.49], [6.25, 2.58, 39.33], [4.34, 4.51, 39.23], [1.95, 2.58, 37.83], [0.05, 4.5, 37.71], [3.47, 4.5, 36.63], [5.37, 2.58, 36.51], [0.91, 4.5, 35.09], [2.84, 2.57, 35.0], [6.28, 2.58, 33.82], [4.39, 4.51, 33.85], [1.98, 2.57, 32.42], [0.23, 4.49, 31.77], [3.42, 4.5, 31.22], [5.28, 2.58, 31.07], [1.77, 6.44, 43.11], [6.8, 0.66, 43.19], [3.57, 0.65, 42.53], [5.38, 6.44, 41.94], [0.94, 0.65, 40.54], [2.86, 6.44, 40.49], [6.25, 6.43, 39.33], [4.34, 0.66, 39.23], [1.95, 6.44, 37.83], [0.05, 0.65, 37.71], [3.47, 0.65, 36.63], [5.37, 6.43, 36.51], [0.91, 0.66, 35.09], [2.83, 6.44, 35.0], [6.29, 6.43, 33.85], [4.38, 0.65, 33.79], [1.97, 6.44, 32.42], [0.23, 0.66, 31.73], [3.41, 0.66, 31.1], [5.28, 6.42, 31.18]], "relaxed_positions_A": [[1.71, 5.77, 7.21], [1.71, 2.04, 7.75], [3.79, 0.32, 7.97], [6.47, 0.32, 7.97], [1.71, 4.05, 8.54], [1.71, 7.63, 8.64], [3.89, 3.42, 8.76], [6.36, 3.42, 8.76], [3.09, 5.75, 9.32], [0.33, 5.75, 9.32], [5.13, 1.41, 9.31], [5.13, 4.99, 9.94], [2.98, 1.25, 10.16], [0.44, 1.25, 10.16], [5.13, 7.21, 10.55], [1.71, 3.67, 10.73], [5.13, 2.98, 11.1], [1.71, 7.03, 11.43], [3.86, 5.31, 11.77], [6.39, 5.31, 11.77], [1.71, 1.48, 12.03], [1.71, 5.08, 12.54], [3.86, 0.91, 12.58], [6.39, 0.91, 12.58], [2.99, 3.23, 12.94], [0.43, 3.23, 12.94], [5.13, 6.76, 13.02], [5.13, 2.6, 13.46], [2.99, 6.51, 13.79], [0.43, 6.51, 13.79], [5.13, 4.8, 14.18], [1.71, 1.16, 14.33], [5.13, 0.53, 14.79], [1.71, 4.6, 14.94], [3.85, 2.89, 15.34], [6.4, 2.89, 15.34], [1.71, 6.79, 15.66], [1.71, 2.63, 16.11], [3.85, 6.17, 16.18], [6.4, 6.17, 16.18], [2.99, 0.78, 16.53], [0.43, 0.78, 16.53], [5.13, 4.32, 16.6], [5.13, 0.16, 17.05], [2.99, 4.06, 17.37], [0.43, 4.06, 17.37], [5.13, 2.35, 17.77], [1.71, 6.43, 17.92], [5.13, 5.79, 18.38], [1.71, 2.16, 18.53], [3.85, 0.45, 18.93], [6.4, 0.45, 18.93], [1.71, 4.35, 19.25], [1.71, 0.19, 19.7], [3.85, 3.72, 19.77], [6.4, 3.72, 19.77], [2.99, 6.05, 20.12], [0.43, 6.05, 20.12], [5.13, 1.88, 20.19], [5.13, 5.42, 20.64], [2.99, 1.62, 20.96], [0.43, 1.62, 20.96], [5.13, 7.62, 21.36], [1.71, 3.98, 21.51], [5.13, 3.35, 21.97], [1.71, 7.42, 22.12], [3.85, 5.71, 22.51], [6.4, 5.71, 22.51], [1.71, 1.91, 22.84], [1.71, 5.45, 23.28], [3.85, 1.28, 23.36], [6.4, 1.29, 23.36], [2.98, 3.6, 23.69], [0.44, 3.6, 23.7], [5.14, 7.14, 23.77], [5.13, 2.98, 24.22], [3.0, 6.9, 24.54], [0.46, 6.92, 24.5], [5.13, 5.18, 24.95], [1.68, 1.54, 25.15], [5.14, 0.85, 25.58], [1.7, 5.02, 25.69], [3.87, 3.2, 26.05], [6.4, 3.2, 26.07], [1.71, 7.26, 26.36], [1.7, 3.11, 26.94], [3.79, 6.58, 26.98], [6.48, 6.57, 26.87], [2.97, 1.2, 27.42], [0.46, 1.16, 27.51], [5.14, 4.66, 27.36], [5.11, 0.55, 27.84], [3.07, 4.34, 28.06], [0.34, 4.3, 28.16], [5.16, 2.66, 28.61], [5.34, 6.3, 28.93], [1.66, 2.6, 42.94], [6.69, 4.53, 43.03], [3.46, 4.52, 42.37], [5.26, 2.6, 41.77], [0.83, 4.53, 40.38], [2.75, 2.6, 40.32], [6.14, 2.6, 39.17], [4.23, 4.53, 39.07], [1.83, 2.6, 37.67], [-0.07, 4.52, 37.54], [3.35, 4.52, 36.47], [5.25, 2.6, 36.34], [0.74, 4.52, 34.94], [2.67, 2.59, 34.82], [6.1, 2.57, 33.65], [4.19, 4.51, 33.66], [1.82, 2.61, 32.22], [-0.12, 4.51, 32.0], [3.22, 4.52, 31.01], [5.05, 2.58, 30.92], [1.66, 6.45, 42.94], [6.69, 0.67, 43.03], [3.46, 0.67, 42.37], [5.26, 6.45, 41.77], [0.83, 0.67, 40.38], [2.75, 6.45, 40.32], [6.14, 6.45, 39.17], [4.23, 0.67, 39.07], [1.83, 6.45, 37.67], [-0.07, 0.67, 37.54], [3.35, 0.67, 36.47], [5.25, 6.45, 36.34], [0.75, 0.67, 34.85], [2.67, 6.45, 34.82], [6.09, 6.46, 33.7], [4.2, 0.67, 33.52], [1.81, 6.44, 32.23], [0.16, 0.69, 31.26], [3.18, 0.67, 30.82], [5.04, 6.47, 31.05]], "largest_force_eV_per_A": 0.077}, "run_times": ["structure search with the learned potential PET-MAD and D3 (136 atoms): 386 s on 16 vCPUs (Intel Xeon).", "r²SCAN+rVV10 potentials and edges of a bulk crystal in our DFT code (16 atoms): 5 s on 16 vCPUs (AMD EPYC).", "HSE06 band edges of a bulk crystal in our DFT code (16 atoms): 9 s on 16 vCPUs (Intel Xeon).", "r²SCAN+rVV10 relaxation of a slab in our DFT code, 3 runs (40 to 136 atoms): 31 to 395 s each on 16 vCPUs (AMD EPYC).", "r²SCAN+rVV10 single point of a slab in our DFT code, 3 runs (40 to 136 atoms): 28 to 242 s each on 16 vCPUs (AMD EPYC)."]}